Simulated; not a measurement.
{"formula": "CsCmW2O8", "space_group": "C2/c", "property": "Bader charges", "method": {"name": "r²SCAN, with Bader's analysis of the density", "program": "our DFT code", "known_error": "In our tests on over 100 crystals, our DFT code's and VASP's mean charges of an element differed by 0.01 e in the median, and by about 0.3 e at most, in perchlorates, where our DFT code's match a calculation with all the electrons."}, "notes": ["Sites are numbered by element in the order of the structure's list, and are given only where an element's atoms differ by 0.05 e or more.", "A Bader charge is not an oxidation state: in a salt it's usually smaller, and in an alloy it also counts how the atoms share the space.", "Our own script averages the atoms' charges, and gives any maximum of the density on a bond between two like atoms of a non-metal or metalloid to those atoms.", "The values leave out spin–orbit coupling.", "The remaining notes are on the crystal's structure and ground state.", "Rough estimates, from structures that learned potentials relaxed, put some other structures of this formula higher, and DFT didn't calculate them.", "Nearly all the compounds of Cm from which the hull is built are copies of like elements' compounds, so a missing competing phase is likelier than usual.", "In a wide-gap oxide of Ti, V, Nb, Ta, Mo or W, the gap in r²SCAN is typically 0 to 15% below the measured edge of absorption, by our tests.", "With spin–orbit coupling a gap in r²SCAN is usually too narrow, so it needn't be nearer the real one than the gap without.", "r²SCAN can choose the wrong magnetic order, or give one to a crystal that really has none."], "structure": {"cell": {"a": 10.857, "b": 10.76, "c": 7.683, "beta": 130.32}, "sites": [["Cs", "4e", 0, 0.1959, 0.25], ["Cm", "4e", 0, 0.7735, 0.25], ["W", "8f", 0.1908, 0.4974, 0.7275], ["O", "8f", 0.0235, 0.3949, 0.9721], ["O", "8f", 0.1367, 0.0765, 0.7019], ["O", "8f", 0.1842, 0.4341, 0.4312], ["O", "8f", 0.2298, 0.1554, 0.1368]], "relaxed_in": "r²SCAN", "starting_structure": "a guess, made by putting other elements into another crystal's structure, with its cell estimated from like compounds, by learned potentials and a fit to DFT's volumes"}, "values": {"mean_charges_e": {"Cs": 0.88, "Cm": 2.25, "W": 3.07, "O": -1.16}, "charges_of_unlike_sites_e": {"O1": -1.24, "O2": -1.12, "O3": -1.1, "O4": -1.17}, "mean_basin_volumes_Å3": {"Cs": 29.1, "Cm": 17.0, "W": 9.2, "O": 13.3}}, "ground_state": {"method": "r²SCAN", "program": "our DFT code", "energy_above_hull_meV_per_atom": 0, "magnetic_order": "antiferromagnetic"}, "run_times": {"this_property": ["Our DFT code, r²SCAN single point with Bader charges (24 atoms, 5×5×5 k-mesh, spin-polarised): 3.0 min on 16 vCPUs (Intel Xeon)."]}}